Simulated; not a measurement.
{"material": "P4/mmm TiAlN₂(001) [rock salt (100)] on P6₃mc InN(11-20)", "family": "metals on semiconductors and insulators", "design": {"substrate": "InN", "film": "TiAlN2", "fit": 1}, "method": "One abrupt interface between two stoichiometric slabs in vacuum, at 0 K, with the film strained to the substrate. Indices are on the axes of each space group's standard setting. Each crystal was relaxed beforehand in r²SCAN+rVV10 in VASP. The learned potential PET-MAD ranked its faces and endings, and with D3 chose the arrangement, and but for magnetic metals and some other magnets set the film's thinning and inner displacements and each slab's far face, which DFT holds as they are. r²SCAN+rVV10 in our DFT code (PAW, 480 eV, dipole correction) relaxed up to 6 Å on each side of the interface, and the same atoms of each slab alone, for up to three pairs of endings. The values are those of the pair with the highest work of separation less the cost of its two cuts, which is the potential's less what the bare slabs gain in DFT. Band edges are those of the unstrained bulk crystals in HSE06, plus any spin–orbit shift from r²SCAN in VASP, lined up by the atoms' potentials in each slab's middle, and followed to the interface along any field there.", "check_against_measurements": {"summary": "The barriers were compared with published measurements on 249 pairs, whatever face was measured and with a pair's two barriers related by its measured gap, and were 0.45 eV off for electrons and 0.53 for holes (root mean square), with the largest misses on wide gaps. Their differences between two substrates under one metal beat predicting none, though for electrons only narrowly without the gaps of over 5 eV, but those between two metals on one substrate didn't: they were 0.44 eV off against 0.38, though 70% of those measured at 0.2 eV or more had the right sign. The works were compared with those of 62 pairs, mostly from liquid drops on ceramics or glass and then raised by 28% (the median by which the solid metals' calculated surface energies exceed their liquids' measured surface tensions), and were 0.76 J/m² too high on average, most of all on nitrides, SiC and diamond, and their differences were worse than predicting none (1.04 against 0.54 J/m²). The dipole is unchecked. Where two metals' barriers were calculated to differ by 0.65 eV or more, the measured difference was typically a third of that, so a ranking of metals is the calculation's, and may not hold in real contacts. The 25 electron barriers that were calculated at 0.6 eV or less, with 1.5 eV or more for holes, were 0.5 eV too low on average. About a fifth of the library was added after this comparison: most of its magnets, ordered alloys and semimetals, every crystal of over 24 atoms, and those with Pr, Nd or a noble gas. Eleven electron barriers with those metals, seven of them Cr's, were then 0.77 eV off, or 0.43 without Cr on BN, which was 2.2 eV too low. Three more were stopped unfinished.", "properties": {"electron barrier": {"bar": "missed, with an error in a change of substrate of 0.63 eV, against a bar of 0.40 and 1.31 for predicting no change", "least_change_taken_as_resolved": "0.65 eV"}, "hole barrier": {"bar": "missed, with an error in a change of substrate of 0.80 eV, against a bar of 0.40 and 1.71 for predicting no change", "least_change_taken_as_resolved": "0.8 eV"}}, "failed": {"a barrier's change between two metals on one substrate": "an error of 0.44 eV, against a bar of 0.40 and 0.38 for predicting no change", "work of separation": "an error in a change of 1.04 J/m², against a bar of 0.45 and 0.54 for predicting no change"}}, "known_limit": "Against measurements of liquid metals on crystals with a gap, this method's works of separation did worse than predicting no change. They are those of ideal, clean faces, and can be many times the measured ones, above all on diamond, SiC and nitrides.", "warnings": ["Under this face, TiAlN₂'s ordered cell has planes with unlike shares of Al and Ti, where a random alloy's are alike. So its bare levels and the values belong to this ordering and ending, and needn't be the alloy's.", "TiAlN₂ is a small ordered cell, which stands for a crystal whose mixed atoms are usually disordered.", "Nothing tests how far the two crystals would react in time, or whether this interface could be grown. Other faces, endings or oxygen contents can give very different values."], "caution": "Some of these results are doubtful; see the notes after them.", "substrate": {"formula": "InN", "space_group": "P6_3mc", "lattice_lengths_A": [3.54, 3.54, 5.723], "face": "(11-20)", "cells_in_the_ending": 1, "outer_planes_before_relaxing": "In₂N₂, In₂N₂ at 1.8 Å", "on_the_relaxed_bare_face": "each element's outermost atom lies at a depth of 0.0 Å for N and 0.2 Å for In", "hse06_gap_eV": 0.68, "r2scan_rvv10_gap_without_spin_orbit_coupling_eV": 0.04, "spin_orbit_coupling_included": true, "bare_ionisation_energy_eV": 5.95, "bare_electron_affinity_eV": 5.27}, "film": {"formula": "TiAlN2", "space_group": "P4/mmm", "lattice_lengths_A": [2.923, 2.923, 4.207], "face": "(001)", "cells_in_the_ending": 1, "outer_planes_before_relaxing": "TiN, AlN at 2.1 Å", "on_the_relaxed_bare_face": "each element's outermost atom lies at a depth of 0.0 Å for N, 0.0 Å for Ti and 2.0 Å for Al", "note": "The lattice lengths are the unstrained crystal's, and the bare levels the strained film's.", "bare_work_function_eV": 1.74}, "fit": "4 cells of TiAlN₂(001) on 1 of InN(11-20), with [010] along [0001], in 35.1 Å² and 100 atoms; the film is strained by +4.9% and −2.1% in the plane and −0.8% along its normal", "values": {"electron_barrier_eV": -0.87, "hole_barrier_eV": 1.56, "work_of_separation_J_per_m2": 2.66, "shortest_distance_across_A": 1.88, "interface_dipole_eV": -2.66}, "standard_errors": {"electron_barrier_eV": 0.87, "hole_barrier_eV": 0.87, "interface_dipole_eV": 0.87}, "definitions": {"electron_barrier_eV": "The substrate's conduction edge less the Fermi level.", "hole_barrier_eV": "The Fermi level less the substrate's valence edge.", "work_of_separation_J_per_m2": "The energy to part the interface into two relaxed slabs, with the film still strained.", "shortest_distance_across_A": "The shortest distance between an atom of the substrate and one of the film.", "interface_dipole_eV": "How far joining raises the film's levels against the substrate's, from where a common vacuum level puts them.", "standard_errors": "Rough allowances for tied endings, a field in a slab, charge in r²SCAN's bands or a semimetal's gap on the k-mesh. They aren't statistical, and leave out the method's own error."}, "search": ["the learned potential PET-MAD, with D3's dispersion, relaxed 32 placings of 2 pairs of endings, and has a work of separation of 2.29 J/m² for this one", "InN ends, before relaxing and in one cell of its face, in In₂N₂, In₂N₂ at 1.8 Å", "TiAlN₂ ends, before relaxing and in one cell of its face, in TiN, AlN at 2.1 Å", "TiAlN₂'s indices are on its ordered cell's axes, and its (001) is the (100) face of its parent rock salt"], "other_endings": ["in the same DFT with TiAlN₂ ending in AlN, TiN at 2.1 Å, which ranks 0.61 J/m² behind: electron barrier −1.21 eV, hole barrier 1.89 eV, dipole −1.25 eV and work of separation 2.05 J/m², with a bare work function of 2.81 eV for TiAlN₂ and Al–N nearest across (its joined cell's furthest atom, of Al, moved 1.13 Å; less sure, for charge in r²SCAN's own bands and a negative barrier)"], "bonding": "shortest distance across 1.88 Å (Ti–N, the film's atom first); contacts within 1.17 times their covalent radii and 0.7 Å of both atoms' shortest: Ti–N 5.7 per nm² at 1.88 Å, Ti–In 5.7 per nm² at 2.73 Å", "structure": {"cell_A": [[5.723, 0.0, 0.0], [0.0, 6.132, 0.0], [0.0, 0.0, 48.0]], "symbols": "In In N N In In N N In In N N In In N N In In N N In In N N In In N N In In N N In In N N In In N N In In N N In In N N In In N N Al N Ti N Al N Ti N Al N Ti N Al N Ti N Al N Ti N Al N Ti N Al N Ti N Al N Ti N Al N Ti N Al N Ti N Al N Ti N Al N Ti N", "substrate_atoms": 52, "positions_from_the_learned_potential_A": [[5.6, 3.88, 7.11], [2.74, 2.25, 7.1], [3.57, 4.13, 6.86], [0.71, 2.0, 6.86], [0.01, 0.99, 8.61], [2.87, 5.14, 8.61], [3.57, 1.03, 8.65], [0.71, 5.1, 8.65], [0.0, 4.08, 10.45], [2.87, 2.05, 10.45], [3.56, 4.1, 10.41], [0.7, 2.03, 10.41], [0.01, 1.02, 12.19], [2.87, 5.11, 12.19], [3.57, 1.02, 12.19], [0.7, 5.11, 12.19], [0.01, 4.09, 13.96], [2.87, 2.04, 13.96], [3.57, 4.09, 13.96], [0.7, 2.04, 13.96], [0.01, 1.02, 15.73], [2.87, 5.11, 15.73], [3.57, 1.02, 15.73], [0.7, 5.11, 15.73], [0.01, 4.09, 17.5], [2.87, 2.04, 17.5], [3.57, 4.09, 17.5], [0.7, 2.04, 17.5], [0.01, 1.02, 19.27], [2.87, 5.11, 19.27], [3.57, 1.02, 19.27], [0.7, 5.11, 19.27], [0.01, 4.09, 21.04], [2.87, 2.04, 21.04], [3.57, 4.09, 21.04], [0.7, 2.04, 21.04], [0.01, 1.02, 22.81], [2.87, 5.11, 22.81], [3.57, 1.02, 22.81], [0.7, 5.11, 22.81], [0.0, 4.07, 24.54], [2.86, 2.06, 24.54], [3.56, 4.1, 24.61], [0.7, 2.04, 24.61], [0.01, 1.0, 26.36], [2.87, 5.13, 26.36], [3.57, 1.04, 26.29], [0.7, 5.09, 26.29], [0.15, 4.2, 28.16], [3.01, 1.93, 28.15], [3.47, 4.25, 28.26], [0.61, 1.88, 28.26], [4.92, 0.01, 41.06], [0.62, 4.6, 41.14], [0.63, 4.61, 39.01], [4.92, 0.01, 39.0], [4.92, 0.01, 36.95], [0.63, 4.61, 36.95], [0.62, 4.6, 34.88], [4.92, 0.01, 34.91], [4.92, 0.0, 32.78], [0.61, 4.62, 32.84], [0.68, 4.71, 30.8], [4.93, 0.03, 30.77], [2.06, 0.01, 41.06], [3.48, 4.6, 41.14], [3.49, 4.61, 39.01], [2.06, 0.01, 39.0], [2.06, 0.01, 36.95], [3.49, 4.61, 36.95], [3.49, 4.6, 34.85], [2.06, 0.01, 34.91], [2.06, 0.01, 32.78], [3.49, 4.61, 32.87], [3.52, 4.49, 30.11], [2.06, 6.12, 30.77], [4.92, 3.08, 41.06], [0.62, 1.54, 41.14], [0.63, 1.54, 39.01], [4.92, 3.07, 39.0], [4.92, 3.07, 36.95], [0.63, 1.54, 36.95], [0.63, 1.54, 34.85], [4.92, 3.07, 34.91], [4.92, 3.08, 32.75], [0.63, 1.54, 32.87], [0.66, 1.65, 30.11], [4.91, 3.04, 30.8], [2.06, 3.08, 41.06], [3.48, 1.54, 41.14], [3.49, 1.54, 39.01], [2.06, 3.07, 39.0], [2.06, 3.07, 36.95], [3.49, 1.54, 36.95], [3.49, 1.54, 34.88], [2.06, 3.07, 34.91], [2.06, 3.07, 32.75], [3.47, 1.53, 32.84], [3.54, 1.44, 30.8], [2.05, 3.11, 30.8]], "relaxed_positions_A": [[5.6, 3.88, 7.11], [2.74, 2.25, 7.1], [3.57, 4.13, 6.86], [0.71, 2.0, 6.86], [0.01, 0.99, 8.61], [2.87, 5.14, 8.61], [3.57, 1.03, 8.65], [0.71, 5.1, 8.65], [0.0, 4.08, 10.45], [2.87, 2.05, 10.45], [3.56, 4.1, 10.41], [0.7, 2.03, 10.41], [0.01, 1.02, 12.19], [2.87, 5.11, 12.19], [3.57, 1.02, 12.19], [0.7, 5.11, 12.19], [0.01, 4.09, 13.96], [2.87, 2.04, 13.96], [3.57, 4.09, 13.96], [0.7, 2.04, 13.96], [0.01, 1.02, 15.73], [2.87, 5.11, 15.73], [3.57, 1.02, 15.73], [0.7, 5.11, 15.73], [0.01, 4.09, 17.5], [2.87, 2.04, 17.5], [3.57, 4.09, 17.5], [0.7, 2.04, 17.5], [0.01, 1.02, 19.27], [2.87, 5.11, 19.27], [3.57, 1.02, 19.27], [0.7, 5.11, 19.27], [0.01, 4.09, 21.04], [2.87, 2.04, 21.04], [3.57, 4.09, 21.04], [0.7, 2.04, 21.04], [0.01, 1.02, 22.81], [2.87, 5.11, 22.81], [3.57, 1.02, 22.81], [0.7, 5.11, 22.81], [-0.01, 4.07, 24.55], [2.85, 2.06, 24.55], [3.55, 4.1, 24.61], [0.68, 2.03, 24.61], [-0.01, 1.0, 26.38], [2.85, 5.13, 26.38], [3.55, 1.04, 26.3], [0.69, 5.09, 26.3], [0.08, 4.17, 28.13], [2.94, 1.96, 28.13], [3.48, 4.22, 28.26], [0.62, 1.92, 28.26], [4.94, 0.01, 41.06], [0.64, 4.6, 41.15], [0.65, 4.6, 39.02], [4.94, 0.01, 39.01], [4.94, 0.01, 36.95], [0.65, 4.6, 36.95], [0.65, 4.6, 34.87], [4.94, 0.01, 34.91], [4.95, -0.0, 32.73], [0.63, 4.61, 32.83], [0.73, 4.66, 30.74], [4.97, 0.03, 30.74], [2.08, 0.01, 41.06], [3.51, 4.6, 41.15], [3.51, 4.6, 39.02], [2.08, 0.01, 39.01], [2.08, 0.01, 36.95], [3.51, 4.6, 36.95], [3.51, 4.61, 34.84], [2.08, 0.0, 34.91], [2.09, 0.01, 32.73], [3.52, 4.61, 32.85], [3.56, 4.53, 30.11], [2.11, 6.11, 30.74], [4.94, 3.08, 41.06], [0.64, 1.54, 41.15], [0.65, 1.54, 39.02], [4.94, 3.07, 39.01], [4.94, 3.07, 36.95], [0.65, 1.54, 36.95], [0.65, 1.54, 34.84], [4.94, 3.07, 34.9], [4.95, 3.08, 32.73], [0.66, 1.53, 32.85], [0.7, 1.61, 30.11], [4.96, 3.03, 30.79], [2.08, 3.08, 41.06], [3.51, 1.54, 41.15], [3.51, 1.54, 39.02], [2.08, 3.07, 39.01], [2.08, 3.07, 36.95], [3.51, 1.54, 36.95], [3.51, 1.54, 34.87], [2.08, 3.07, 34.9], [2.09, 3.07, 32.73], [3.5, 1.53, 32.83], [3.59, 1.48, 30.74], [2.1, 3.11, 30.79]], "largest_force_eV_per_A": 0.017}, "notes_on_the_results": {"warnings": ["r²SCAN all but closes InN's gap, so its edges are less sure.", "The Fermi level has reached r²SCAN's own conduction band, whose carriers hold it back, so the barriers are less sure. The edges are read just behind the relaxed atoms.", "A negative barrier's size isn't reliable, since the edges were corrected after the charge had settled, and the k-mesh misses the band's extremum. It means that there is little or no barrier, and that the other is about the gap."]}, "run_times": ["structure search with the learned potential PET-MAD and D3 (100 atoms): 122 s on 16 vCPUs (Intel Xeon).", "r²SCAN+rVV10 potentials and edges of a bulk crystal in our DFT code (4 atoms): 4 s on 16 vCPUs (AMD EPYC).", "HSE06 band edges of a bulk crystal in our DFT code (4 atoms): 6 s on 16 vCPUs (AMD EPYC).", "r²SCAN+rVV10 relaxation of a slab in our DFT code, 5 runs (48 to 100 atoms): 50 to 242 s each on 16 vCPUs (AMD EPYC, Intel Xeon).", "r²SCAN+rVV10 single point of a slab in our DFT code, 5 runs (48 to 100 atoms): 23 to 199 s each on 16 vCPUs (AMD EPYC, Intel Xeon)."]}